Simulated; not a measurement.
{"material": "Fm-3m ZrB₁₂(110) on Fd-3m La₂Zr₂O₇(110)", "family": "metals on semiconductors and insulators", "design": {"substrate": "La2Zr2O7", "film": "ZrB12", "fit": 1}, "method": "One abrupt interface between two stoichiometric slabs in vacuum, at 0 K, with the film strained to the substrate. Indices are on the axes of each space group's standard setting. Each crystal was relaxed beforehand in r²SCAN+rVV10 in VASP. The learned potential PET-MAD ranked its faces and endings, and with D3 chose the arrangement, and but for magnetic metals and some other magnets set the film's thinning and inner displacements and each slab's far face, which DFT holds as they are. r²SCAN+rVV10 in our DFT code (PAW, 480 eV, dipole correction) relaxed up to 6 Å on each side of the interface, and the same atoms of each slab alone, for up to three pairs of endings. The values are those of the pair with the highest work of separation less the cost of its two cuts, which is the potential's less what the bare slabs gain in DFT. Band edges are those of the unstrained bulk crystals in HSE06, plus any spin–orbit shift from r²SCAN in VASP, lined up by the atoms' potentials in each slab's middle, and followed to the interface along any field there.", "check_against_measurements": {"summary": "The barriers were compared with published measurements on 249 pairs, whatever face was measured and with a pair's two barriers related by its measured gap, and were 0.45 eV off for electrons and 0.53 for holes (root mean square), with the largest misses on wide gaps. Their differences between two substrates under one metal beat predicting none, though for electrons only narrowly without the gaps of over 5 eV, but those between two metals on one substrate didn't: they were 0.44 eV off against 0.38, though 70% of those measured at 0.2 eV or more had the right sign. The works were compared with those of 62 pairs, mostly from liquid drops on ceramics or glass and then raised by 28% (the median by which the solid metals' calculated surface energies exceed their liquids' measured surface tensions), and were 0.76 J/m² too high on average, most of all on nitrides, SiC and diamond, and their differences were worse than predicting none (1.04 against 0.54 J/m²). The dipole is unchecked. Where two metals' barriers were calculated to differ by 0.65 eV or more, the measured difference was typically a third of that, so a ranking of metals is the calculation's, and may not hold in real contacts. The 25 electron barriers that were calculated at 0.6 eV or less, with 1.5 eV or more for holes, were 0.5 eV too low on average. About a fifth of the library was added after this comparison: most of its magnets, ordered alloys and semimetals, every crystal of over 24 atoms, and those with Pr, Nd or a noble gas. Eleven electron barriers with those metals, seven of them Cr's, were then 0.77 eV off, or 0.43 without Cr on BN, which was 2.2 eV too low. Three more were stopped unfinished.", "properties": {"electron barrier": {"bar": "missed, with an error in a change of substrate of 0.63 eV, against a bar of 0.40 and 1.31 for predicting no change", "least_change_taken_as_resolved": "0.65 eV"}, "hole barrier": {"bar": "missed, with an error in a change of substrate of 0.80 eV, against a bar of 0.40 and 1.71 for predicting no change", "least_change_taken_as_resolved": "0.8 eV"}}, "failed": {"a barrier's change between two metals on one substrate": "an error of 0.44 eV, against a bar of 0.40 and 0.38 for predicting no change", "work of separation": "an error in a change of 1.04 J/m², against a bar of 0.45 and 0.54 for predicting no change"}}, "known_limit": "Against measurements of liquid metals on crystals with a gap, this method's works of separation did worse than predicting no change. They are those of ideal, clean faces, and can be many times the measured ones, above all on diamond, SiC and nitrides. Our DFT code often warns that a k-mesh, which is shifted off Γ, lacks the crystal's symmetry. For 107 bulk crystals with that warning, the HSE06 gaps were within 0.1 eV of VASP's. Its effect on the slabs is untested.", "warnings": ["Nothing tests how far the two crystals would react in time, or whether this interface could be grown. Other faces, endings or oxygen contents can give very different values."], "caution": "Some of these results are doubtful; see the notes after them.", "substrate": {"formula": "La2Zr2O7", "space_group": "Fd-3m", "lattice_lengths_A": [10.784, 10.784, 10.784], "face": "(110)", "cells_in_the_ending": 1, "outer_planes_before_relaxing": "O₂, LaZr at 0.3 Å, O₂ at 0.7 Å, La₂Zr₂O₆ at 2.2 Å (the cut goes through a plane of O₄, and leaves it partly filled, with O₂)", "on_the_relaxed_bare_face": "each element's outermost atom lies at a depth of 0.0 Å for O, 0.2 Å for La and 0.3 Å for Zr", "hse06_gap_eV": 5.55, "r2scan_rvv10_gap_without_spin_orbit_coupling_eV": 4.49, "spin_orbit_coupling_included": true, "bare_ionisation_energy_eV": 6.64, "bare_electron_affinity_eV": 1.1}, "film": {"formula": "ZrB12", "space_group": "Fm-3m", "lattice_lengths_A": [7.388, 7.388, 7.388], "face": "(110)", "cells_in_the_ending": 1, "outer_planes_before_relaxing": "ZrB₂, B₅ at 0.9 Å, B₅ at 1.7 Å, ZrB₂ at 2.6 Å", "on_the_relaxed_bare_face": "each element's outermost atom lies at a depth of 0.0 Å for Zr and 0.0 Å for B", "note": "The lattice lengths are the unstrained crystal's, and the bare levels the strained film's.", "bare_work_function_eV": 4.5}, "fit": "2 cells of ZrB₁₂(110) on 1 of La₂Zr₂O₇(110), with [001] along [1-10], in 82.2 Å² and 214 atoms; the film is strained by +3.2% and +3.2% in the plane and −0.6% along its normal", "values": {"electron_barrier_eV": 2.19, "hole_barrier_eV": 3.36, "work_of_separation_J_per_m2": 1.67, "shortest_distance_across_A": 1.37, "interface_dipole_eV": 1.21}, "standard_errors": {}, "definitions": {"electron_barrier_eV": "The substrate's conduction edge less the Fermi level.", "hole_barrier_eV": "The Fermi level less the substrate's valence edge.", "work_of_separation_J_per_m2": "The energy to part the interface into two relaxed slabs, with the film still strained.", "shortest_distance_across_A": "The shortest distance between an atom of the substrate and one of the film.", "interface_dipole_eV": "How far joining raises the film's levels against the substrate's, from where a common vacuum level puts them."}, "search": ["the learned potential PET-MAD, with D3's dispersion, relaxed 30 placings of 3 pairs of endings, and has a work of separation of 1.73 J/m² for this one", "La₂Zr₂O₇ ends, before relaxing and in one cell of its face, in O₂, LaZr at 0.3 Å, O₂ at 0.7 Å, La₂Zr₂O₆ at 2.2 Å (the cut goes through a plane of O₄, and leaves it partly filled, with O₂)", "ZrB₁₂ ends, before relaxing and in one cell of its face, in ZrB₂, B₅ at 0.9 Å, B₅ at 1.7 Å, ZrB₂ at 2.6 Å"], "other_endings": ["in the same DFT with ZrB₁₂ ending in B₅, B₅ at 0.9 Å, ZrB₂ at 1.8 Å, B₅ at 2.6 Å, which ranks 0.17 J/m² behind: electron barrier 1.89 eV, hole barrier 3.66 eV, dipole +2.02 eV and work of separation 1.42 J/m², with a bare work function of 5.01 eV for ZrB₁₂ and B–O nearest across (its joined cell's furthest atom, of Zr, moved 0.98 Å)", "in the same DFT with ZrB₁₂ ending in B₅, ZrB₂ at 0.9 Å, B₅ at 1.8 Å, B₅ at 2.6 Å, which ranks 0.50 J/m² behind: electron barrier 1.46 eV, hole barrier 4.09 eV, dipole +2.60 eV and work of separation 1.50 J/m², with a bare work function of 5.16 eV for ZrB₁₂ and B–O nearest across (its joined cell's furthest atom, of B, moved 1.82 Å; less sure, for a rearranged joined cell and a rearranged bare slab)"], "bonding": "shortest distance across 1.37 Å (B–O, the film's atom first); contacts within 1.17 times their covalent radii and 0.7 Å of both atoms' shortest: B–O 2.4 per nm² at 1.37–1.38 Å, Zr–O 2.4 per nm² at 2.09–2.13 Å, B–Zr 3.6 per nm² at 2.66–2.88 Å, B–La 7.3 per nm² at 2.84–3.35 Å", "structure": {"cell_A": [[7.625, 0.0, 0.0], [0.0, 10.784, 0.0], [0.0, 0.0, 43.2]], "symbols": "O O La Zr O O La La Zr Zr O O O O O O O O O O La La Zr Zr O O O O La La Zr Zr O O O O O O O O O O La La Zr Zr O O O O La La Zr Zr O O O O O O O O O O La La Zr Zr O O O O La La Zr Zr O O O O O O O O O O La La Zr Zr O O O O La La Zr Zr O O O O O O O O La Zr O O B B B B B B B B B B Zr B B B B B B B B B B B B Zr B B B B B B B B B B B B Zr B B B B B B B B B B B B Zr B B B B B B B B B B B B Zr B B B B B B B B B B B B Zr B B B B B B B B B B B B Zr B B B B B B B B B B B B Zr B B", "substrate_atoms": 110, "positions_from_the_learned_potential_A": [[5.93, 8.13, 6.71], [1.7, 8.14, 6.71], [3.81, 9.62, 6.93], [7.62, 9.26, 7.03], [1.49, 0.01, 7.26], [6.13, 0.01, 7.26], [1.93, 6.74, 8.71], [5.7, 6.74, 8.71], [1.81, 1.2, 8.87], [5.82, 1.2, 8.87], [3.81, 8.34, 8.74], [0.0, 5.55, 8.86], [0.0, 2.13, 8.8], [3.81, 0.68, 8.58], [0.0, 8.57, 8.86], [3.81, 5.23, 8.79], [1.6, 10.75, 10.4], [2.25, 2.71, 10.25], [5.37, 2.71, 10.25], [6.03, 10.75, 10.4], [7.62, 4.05, 10.55], [3.81, 9.31, 10.79], [7.62, 9.36, 10.78], [3.81, 4.12, 10.56], [6.03, 8.11, 11.03], [5.38, 5.39, 11.07], [2.24, 5.39, 11.06], [1.6, 8.11, 11.04], [5.72, 1.35, 12.6], [1.91, 1.35, 12.6], [5.72, 6.74, 12.6], [1.91, 6.74, 12.6], [0.0, 2.7, 12.6], [3.81, 0.0, 12.6], [3.81, 7.63, 12.6], [0.0, 5.85, 12.6], [3.81, 3.16, 12.6], [0.0, 10.32, 12.6], [5.39, 5.39, 14.18], [6.05, 8.09, 14.18], [1.58, 8.09, 14.18], [2.23, 5.39, 14.18], [3.81, 9.44, 14.5], [0.0, 4.04, 14.5], [3.81, 4.04, 14.5], [0.0, 9.44, 14.5], [2.23, 2.7, 14.83], [1.58, 0.0, 14.83], [6.05, 0.0, 14.83], [5.39, 2.7, 14.83], [1.91, 6.74, 16.41], [5.72, 6.74, 16.41], [1.91, 1.35, 16.41], [5.72, 1.35, 16.41], [3.81, 8.09, 16.41], [0.0, 5.39, 16.41], [0.0, 2.23, 16.41], [3.81, 0.46, 16.41], [0.0, 8.55, 16.41], [3.81, 4.93, 16.41], [1.58, 0.0, 17.99], [2.23, 2.7, 17.99], [5.39, 2.7, 17.99], [6.05, 0.0, 17.99], [0.0, 4.04, 18.32], [3.81, 9.44, 18.32], [0.0, 9.44, 18.32], [3.81, 4.04, 18.32], [6.05, 8.09, 18.64], [5.39, 5.39, 18.64], [2.23, 5.39, 18.64], [1.58, 8.09, 18.64], [5.72, 1.35, 20.22], [1.91, 1.35, 20.22], [5.72, 6.74, 20.22], [1.91, 6.74, 20.22], [0.0, 2.7, 20.22], [3.81, 0.0, 20.22], [3.81, 7.63, 20.22], [0.0, 5.85, 20.22], [3.81, 3.16, 20.22], [0.0, 10.32, 20.22], [5.39, 5.35, 21.78], [6.12, 8.0, 21.95], [1.46, 8.12, 21.74], [2.29, 5.29, 21.66], [3.73, 9.27, 22.12], [0.12, 4.14, 22.21], [3.82, 4.04, 22.18], [7.6, 9.45, 22.07], [2.27, 2.63, 22.55], [1.72, 10.74, 22.21], [5.83, 10.69, 22.15], [5.39, 2.63, 22.48], [2.11, 6.29, 24.9], [5.63, 6.53, 24.0], [1.72, 1.13, 23.79], [5.89, 1.14, 23.72], [3.76, 8.04, 24.14], [0.16, 5.64, 23.97], [0.01, 2.22, 23.85], [3.81, 0.46, 23.97], [7.56, 10.28, 24.06], [3.84, 4.98, 24.06], [1.7, 0.5, 25.8], [5.91, 0.74, 25.76], [3.93, 9.79, 25.85], [7.45, 9.93, 26.22], [6.13, 8.29, 25.76], [1.61, 8.59, 25.81], [5.65, 10.56, 36.49], [0.97, 1.08, 36.34], [3.4, 8.15, 36.42], [2.72, 1.09, 36.34], [0.28, 8.15, 36.42], [7.14, 0.21, 35.87], [4.69, 9.12, 36.08], [4.17, 0.21, 35.86], [6.61, 9.12, 36.08], [1.84, 7.9, 35.93], [1.84, 10.0, 34.74], [5.65, 1.0, 35.1], [5.65, 8.16, 34.96], [1.84, 7.4, 34.22], [4.34, 9.14, 34.18], [6.98, 0.15, 34.09], [6.96, 9.14, 34.18], [4.32, 0.15, 34.09], [3.14, 8.27, 33.31], [0.56, 1.05, 33.3], [0.54, 8.27, 33.31], [3.12, 1.05, 33.3], [5.65, 10.04, 33.28], [5.65, 7.35, 32.41], [1.84, 9.17, 32.41], [1.84, 0.13, 32.41], [5.64, 10.04, 31.61], [0.58, 1.06, 31.51], [3.11, 8.26, 31.53], [3.1, 1.06, 31.5], [0.57, 8.26, 31.53], [6.96, 0.16, 30.78], [4.34, 9.13, 30.74], [4.33, 0.16, 30.74], [6.94, 9.13, 30.8], [1.85, 7.34, 30.63], [1.79, 10.03, 30.01], [5.65, 1.05, 29.92], [5.65, 8.2, 29.93], [1.87, 7.22, 28.9], [4.38, 9.09, 28.94], [6.96, 0.15, 29.01], [6.95, 9.09, 29.04], [4.37, 0.14, 28.94], [3.23, 8.14, 28.04], [0.46, 1.08, 28.12], [0.47, 8.18, 28.18], [3.24, 1.09, 28.03], [5.7, 10.01, 28.16], [5.74, 7.38, 27.63], [1.79, 8.59, 27.18], [1.83, 0.66, 27.16], [5.65, 5.17, 36.49], [0.97, 6.47, 36.34], [3.4, 2.76, 36.42], [2.72, 6.48, 36.34], [0.28, 2.75, 36.42], [7.14, 5.6, 35.87], [4.69, 3.73, 36.08], [4.17, 5.6, 35.86], [6.61, 3.73, 36.08], [1.84, 2.51, 35.93], [1.84, 4.61, 34.74], [5.65, 6.4, 35.1], [5.65, 2.77, 34.96], [1.84, 2.01, 34.22], [4.34, 3.75, 34.18], [6.98, 5.54, 34.09], [6.96, 3.75, 34.18], [4.32, 5.54, 34.09], [3.14, 2.87, 33.31], [0.56, 6.44, 33.3], [0.54, 2.87, 33.31], [3.12, 6.44, 33.3], [5.65, 4.65, 33.28], [5.65, 1.96, 32.41], [1.84, 3.78, 32.41], [1.84, 5.53, 32.41], [5.65, 4.64, 31.57], [0.57, 6.45, 31.52], [3.12, 2.89, 31.5], [3.12, 6.44, 31.52], [0.56, 2.88, 31.5], [6.97, 5.56, 30.73], [4.33, 3.77, 30.65], [4.33, 5.56, 30.71], [6.98, 3.77, 30.66], [1.84, 1.99, 30.59], [1.8, 4.77, 30.06], [5.66, 6.44, 29.93], [5.66, 2.81, 29.93], [1.86, 2.14, 28.86], [4.64, 3.7, 28.77], [6.94, 5.54, 28.94], [6.7, 3.7, 28.79], [4.39, 5.54, 28.92], [3.31, 2.8, 27.93], [0.49, 6.43, 28.03], [0.41, 2.81, 27.98], [3.26, 6.43, 27.97], [5.67, 4.86, 27.98], [5.69, 1.75, 27.57], [1.86, 3.7, 27.69], [1.86, 5.5, 27.66]], "relaxed_positions_A": [[5.93, 8.13, 6.71], [1.7, 8.14, 6.71], [3.81, 9.62, 6.93], [7.62, 9.26, 7.03], [1.49, 0.01, 7.26], [6.13, 0.01, 7.26], [1.93, 6.74, 8.71], [5.7, 6.74, 8.71], [1.81, 1.2, 8.87], [5.82, 1.2, 8.87], [3.81, 8.34, 8.74], [0.0, 5.55, 8.86], [0.0, 2.13, 8.8], [3.81, 0.68, 8.58], [0.0, 8.57, 8.86], [3.81, 5.23, 8.79], [1.6, 10.75, 10.4], [2.25, 2.71, 10.25], [5.37, 2.71, 10.25], [6.03, 10.75, 10.4], [7.62, 4.05, 10.55], [3.81, 9.31, 10.79], [7.62, 9.36, 10.78], [3.81, 4.12, 10.56], [6.03, 8.11, 11.03], [5.38, 5.39, 11.07], [2.24, 5.39, 11.06], [1.6, 8.11, 11.04], [5.72, 1.35, 12.6], [1.91, 1.35, 12.6], [5.72, 6.74, 12.6], [1.91, 6.74, 12.6], [0.0, 2.7, 12.6], [3.81, 0.0, 12.6], [3.81, 7.63, 12.6], [0.0, 5.85, 12.6], [3.81, 3.16, 12.6], [0.0, 10.32, 12.6], [5.39, 5.39, 14.18], [6.05, 8.09, 14.18], [1.58, 8.09, 14.18], [2.23, 5.39, 14.18], [3.81, 9.44, 14.5], [0.0, 4.04, 14.5], [3.81, 4.04, 14.5], [0.0, 9.44, 14.5], [2.23, 2.7, 14.83], [1.58, 0.0, 14.83], [6.05, 0.0, 14.83], [5.39, 2.7, 14.83], [1.91, 6.74, 16.41], [5.72, 6.74, 16.41], [1.91, 1.35, 16.41], [5.72, 1.35, 16.41], [3.81, 8.09, 16.41], [0.0, 5.39, 16.41], [0.0, 2.23, 16.41], [3.81, 0.46, 16.41], [0.0, 8.55, 16.41], [3.81, 4.93, 16.41], [1.58, 0.0, 17.99], [2.23, 2.7, 17.99], [5.39, 2.7, 17.99], [6.05, 0.0, 17.99], [0.0, 4.04, 18.32], [3.81, 9.44, 18.32], [0.0, 9.44, 18.32], [3.81, 4.04, 18.32], [6.05, 8.09, 18.64], [5.39, 5.39, 18.64], [2.23, 5.39, 18.64], [1.58, 8.09, 18.64], [5.72, 1.35, 20.22], [1.91, 1.35, 20.22], [5.72, 6.74, 20.22], [1.91, 6.74, 20.22], [0.0, 2.7, 20.22], [3.81, 0.0, 20.22], [3.81, 7.63, 20.22], [0.0, 5.85, 20.22], [3.81, 3.16, 20.22], [0.0, 10.32, 20.22], [5.41, 5.35, 21.78], [6.1, 8.02, 21.94], [1.46, 8.12, 21.76], [2.29, 5.29, 21.67], [3.73, 9.28, 22.12], [0.11, 4.13, 22.2], [3.83, 4.04, 22.18], [7.6, 9.46, 22.07], [2.28, 2.64, 22.57], [1.71, 10.75, 22.24], [5.83, 10.71, 22.16], [5.4, 2.64, 22.49], [2.13, 6.28, 24.83], [5.65, 6.56, 23.96], [1.74, 1.15, 23.82], [5.88, 1.14, 23.73], [3.77, 8.05, 24.16], [0.16, 5.68, 23.94], [0.02, 2.21, 23.86], [3.81, 0.46, 24.01], [7.52, 10.26, 24.08], [3.87, 4.99, 24.05], [1.67, 0.45, 25.84], [5.93, 0.74, 25.79], [3.9, 9.77, 25.88], [7.41, 9.91, 26.17], [6.15, 8.28, 25.79], [1.57, 8.63, 25.8], [5.65, 10.55, 36.57], [0.96, 1.07, 36.41], [3.39, 8.14, 36.5], [2.71, 1.08, 36.42], [0.28, 8.14, 36.49], [7.13, 0.2, 35.94], [4.69, 9.11, 36.16], [4.17, 0.2, 35.94], [6.61, 9.11, 36.16], [1.83, 7.89, 36.01], [1.84, 9.99, 34.82], [5.65, 1.0, 35.17], [5.65, 8.15, 35.03], [1.84, 7.4, 34.29], [4.34, 9.13, 34.25], [6.98, 0.14, 34.17], [6.96, 9.13, 34.25], [4.32, 0.14, 34.17], [3.13, 8.26, 33.38], [0.56, 1.04, 33.37], [0.54, 8.26, 33.38], [3.11, 1.04, 33.37], [5.65, 10.03, 33.36], [5.65, 7.34, 32.48], [1.84, 9.16, 32.49], [1.84, 0.13, 32.49], [5.63, 10.02, 31.69], [0.59, 1.05, 31.58], [3.1, 8.24, 31.59], [3.08, 1.05, 31.57], [0.57, 8.24, 31.61], [6.96, 0.15, 30.85], [4.32, 9.12, 30.79], [4.31, 0.15, 30.79], [6.95, 9.11, 30.86], [1.84, 7.3, 30.71], [1.77, 9.97, 30.1], [5.65, 1.03, 29.99], [5.65, 8.2, 29.99], [1.87, 7.19, 29.02], [4.36, 9.09, 28.98], [6.95, 0.14, 29.06], [6.96, 9.1, 29.1], [4.38, 0.13, 28.98], [3.17, 8.15, 28.1], [0.47, 1.07, 28.17], [0.5, 8.18, 28.26], [3.23, 1.09, 28.07], [5.7, 9.98, 28.2], [5.78, 7.32, 27.65], [1.75, 8.49, 27.16], [1.82, 0.72, 27.18], [5.65, 5.16, 36.57], [0.96, 6.47, 36.41], [3.39, 2.75, 36.5], [2.71, 6.47, 36.42], [0.28, 2.75, 36.49], [7.13, 5.59, 35.94], [4.69, 3.72, 36.16], [4.17, 5.59, 35.94], [6.61, 3.72, 36.16], [1.83, 2.5, 36.01], [1.84, 4.6, 34.82], [5.65, 6.39, 35.17], [5.65, 2.76, 35.03], [1.84, 2.0, 34.29], [4.34, 3.74, 34.25], [6.98, 5.53, 34.17], [6.96, 3.74, 34.25], [4.32, 5.53, 34.17], [3.13, 2.87, 33.38], [0.56, 6.43, 33.37], [0.54, 2.87, 33.38], [3.11, 6.43, 33.37], [5.65, 4.64, 33.36], [5.65, 1.95, 32.48], [1.84, 3.77, 32.49], [1.84, 5.52, 32.49], [5.64, 4.63, 31.67], [0.56, 6.43, 31.62], [3.11, 2.89, 31.57], [3.12, 6.43, 31.62], [0.56, 2.88, 31.58], [6.96, 5.55, 30.82], [4.32, 3.76, 30.72], [4.33, 5.55, 30.8], [6.97, 3.76, 30.75], [1.84, 2.0, 30.66], [1.79, 4.75, 30.13], [5.66, 6.43, 30.0], [5.65, 2.8, 30.02], [1.86, 2.16, 28.95], [4.65, 3.71, 28.86], [6.93, 5.52, 29.04], [6.68, 3.71, 28.88], [4.39, 5.53, 29.03], [3.31, 2.81, 28.05], [0.5, 6.41, 28.14], [0.4, 2.81, 28.07], [3.25, 6.41, 28.08], [5.66, 4.86, 28.04], [5.7, 1.77, 27.6], [1.85, 3.7, 27.82], [1.86, 5.48, 27.74]], "largest_force_eV_per_A": 0.071}, "notes_on_the_results": {"warnings": ["La₂Zr₂O₇'s bare levels, and so the dipole, are those of its partly filled plane, and may be far from a real surface's. So may the line-up, where the crystals hardly bond.", "The joined cell has rearranged, moving an atom of O in La₂Zr₂O₇ by 1.7 Å, and another search could end elsewhere."]}, "run_times": ["structure search with the learned potential PET-MAD and D3 (214 atoms): 709 s on 16 vCPUs (AMD EPYC).", "r²SCAN+rVV10 potentials and edges of a bulk crystal in our DFT code (22 atoms): 9 s on 16 vCPUs (AMD EPYC).", "HSE06 band edges of a bulk crystal in our DFT code (22 atoms): 13 s on 60 vCPUs (AMD EPYC).", "r²SCAN+rVV10 relaxation of a slab in our DFT code, 9 runs (104 to 214 atoms): 128 to 1,541 s each on 16 vCPUs (Intel Xeon).", "r²SCAN+rVV10 single point of a slab in our DFT code, 7 runs (104 to 214 atoms): 61 to 648 s each on 16 vCPUs (Intel Xeon)."]}